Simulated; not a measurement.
{"reaction": "MoO2Br2 + cyclo[CH2SiH2CH2SiH2] → MoO2(CH2SiH2CH2SiH2Br)Br", "site": "cyclo[CH2SiH2CH2SiH2] stands for a carbosilane ring of two Si. The surface is a low-k SiOCH.", "what": "Exchange, which opens the ring. It breaks Mo–Br and Si–C, and makes Mo–C and Si–Br.", "about": "In area-selective deposition, unwanted growth often starts at a few sites or flaws of the surface that should stay bare. This is one first reaction at such a site, of a precursor, a fragment of one, an inhibitor, a co-reactant or a by-product. The second reactant is a small molecule that stands for one site of a surface, and its other groups only cap the bonds that would go on into the solid. It's free in the gas, so it lacks the solid's stiffness, crowding and neighbouring sites, and a cap that bends round and binds can set a value or a trend. Each molecule is taken as a monomer, though some dimerise, as many of Al's do. The entropies and rates are those of two free molecules, so they don't give a chance of sticking to a surface. The reaction was listed by rule, so the same pair may react faster in another way, and its molecules may never have been made. A complex may be held by a cap, and needn't be the lowest. Formulas show which atoms were joined at the start, and no multiple bonds.", "method": {"program": "PySCF 2.15.1, in Gaussian basis sets with density fitting. Elements beyond Kr have scalar-relativistic core potentials, and lighter ones no relativity.", "search": "The learned potential OrbMol-v2 searched each molecule's shapes, conformers and spins. It sought the path from random guesses with the bonds half made, and by drawing the free molecules together, and followed each saddle down on both sides. Isomers of one complex are taken to interconvert freely.", "structures": "The lowest few forms of each molecule and the lowest path's saddles were relaxed in ωB97X-D3(BJ), in def2-TZVP with def2-SVP on C and H. So were that path's intermediates, and the reactants' complex and the deepest one where the potential binds them by over 34 kJ/mol, in one whole spin. That functional also gave the harmonic vibrations (by finite differences), the dipoles, the Mayer bond orders and the Hirshfeld charges, whose free atoms are spherical, spin-restricted Hartree–Fock ones.", "energies": "Single points on those structures in def2-TZVPD, with no counterpoise correction. ωB97M-V is the main method, and each molecule has the spin that is lowest in it. Open shells are unrestricted, and so is a singlet saddle, pair's complex or molecule with a partly filled d shell, where ωB97X-D3(BJ) finds that lower. Those states were tested for stability only in that functional, from which the others start. The d⁰ molecules of Cr, Ru and Os were tested too, unless a doubt says otherwise, but are taken as open shells only where all four functionals prefer that by 8 kJ/mol or more, since exact exchange favours it. Other singlet molecules are restricted and untested. r²SCAN has no exact exchange, and usually puts barriers too low. Spin–orbit coupling is left out, but for the levels of free O, OH and halogen atoms, which are from separate first-order PBE0 runs in our DFT code.", "thermal_terms": "Ideal gases at 1 bar, of rigid rotors with unscaled harmonic vibrations, each in one conformer. The entropy of modes under about 100 cm⁻¹ is damped by Grimme's formula. All the methods share these terms.", "rates": "Transition-state theory from the free reactants over each saddle, with Eckart's tunnelling. That is in series with their meeting, as hard spheres 5 Å across, and with the products' parting, by detailed balance with such a meeting (or for a single product, with its falling apart at kT/h). They're forward rates, in the limit of high pressure, with any complex in a steady state. An error of 10 kJ/mol changes one eightfold at 300 °C. The shared entropies' error can be tenfold too, and isn't in the spread."}, "known_errors": ["Against measurements on small molecules, ωB97M-V missed three of our five marks. Its reaction enthalpies are off by 7 kJ/mol on average (8%) in 27 cases with no transition metal, which passed, and by 20 (24%) in 14 with one, which missed. Its 16 rates of abstraction are off threefold on average, which passed. Its 12 other rates are off twentyfold, and their changes between like cases by 106%, which missed. The worst are its only two of transition metals: Ti(NMe2)4 with NH3 is ten million times too slow, for no known reason, and Fe(CO)4 with H2, which changes spin, 20,000 times too fast. Its 20 activation energies are off by 7 kJ/mol (42%), which missed. In that order CCSD(T), which lacks that Ti case, is off by 6%, 16%, elevenfold, eightfold and 21%. Four more cases have no calculated rate. Nearly all the rates are of silanes and germanes, and none is of Mo, W, Ru, Rh or Ir, nor of an exchange between centres, a silylation, an addition to an oxo or a transfer of O.", "In 47 random cases with a rate, most of them small, a separate search from other random starts gave one over ten times higher in 1 (2%), by 300,000 times, and over ten times lower in 2.", "DFT refines only the potential's lowest saddle for a stage, unless that fails. ", "No site's model was checked against a measurement on a surface. So a small difference between two sites may be chance."], "molecules": {"MoO2Br2": {"spin": "singlet", "reacting_bonds": ["Mo–Br 2.38 Å, order 1.03"], "charges_e": ["Mo +0.83"], "dipole_D": 1.25, "symmetry_number": 2}, "cyclo[CH2SiH2CH2SiH2]": {"spin": "singlet", "reacting_bonds": ["Si–C 1.89 Å, order 1.03"], "charges_e": ["Si +0.34"], "dipole_D": 0.4, "symmetry_number": 2}, "MoO2(CH2SiH2CH2SiH2Br)Br": {"spin": "singlet", "reacting_bonds": ["Mo–C 2.08 Å, order 1.02", "Si–Br 2.24 Å, order 1.06"], "charges_e": ["Mo +0.83", "Si +0.34"], "dipole_D": 3.34, "symmetry_number": 1}}, "the_parted_bond_in_the_product": "Mo–Br 3.45 Å, order 0.12", "reaction_enthalpy_at_298_K_kJ_mol": {"ωB97M-V": -74.0, "PW6B95-D3(BJ)": -66.9, "PBE0-D3(BJ)": -70.6, "r²SCAN-D4": -61.6, "range": "12.4 kJ/mol, 18% of their mean size", "signs": "agree"}, "of_which_zero_point_kJ_mol": 5.7, "reaction_entropy_at_298_K_J_mol_K": -164.1, "ωB97M-V_reaction_free_energy_at_1_bar_kJ_mol": {"100 °C": -11.7, "200 °C": 6.2, "300 °C": 24.1, "400 °C": 42.0}, "paths": [{"whole_spin": "singlet", "tries": 128, "path": "The lowest found. A lower one may exist.", "stages": [{"saddle_between": "the reactants' complex and the product, by descents on the potential, whose saddle is like this one", "imaginary_mode_cm-1": "206i", "enthalpy_over_the_free_reactants_at_298_K_kJ_mol": {"ωB97M-V": 116.8, "PW6B95-D3(BJ)": 108.7, "PBE0-D3(BJ)": 115.3, "r²SCAN-D4": 128.4, "range": "19.7 kJ/mol, 17% of their mean size", "signs": "agree"}, "of_which_zero_point_kJ_mol": 5.4, "entropy_at_298_K_J_mol_K": -186.4, "parting": ["Mo–Br 2.59 Å, order 0.73", "Si–C 2.31 Å, order 0.35"], "forming": ["Mo–C 2.27 Å, order 0.71", "Si–Br 2.75 Å, order 0.40"], "other_bonds_between_the_two": ["Mo–Si 3.00 Å, order 0.15"], "charge_on_the_first_reactants_atoms_e": -0.14, "structure_Å": "Mo 0.00 0.00 0.00; Br 2.01 0.62 -1.51; Br 1.73 -1.10 1.33; O -0.91 0.64 1.24; O -0.86 -1.23 -0.75; C -2.12 0.10 -3.14; H -2.42 0.47 -4.14; H -2.48 -0.92 -3.00; Si -0.26 0.18 -2.98; H 0.37 -1.15 -3.11; H 0.31 1.16 -3.93; C -0.82 1.67 -1.30; H -0.33 2.18 -2.15; H -0.59 2.36 -0.47; Si -2.59 1.27 -1.75; H -3.31 0.61 -0.64; H -3.35 2.46 -2.22"}]}], "rates": {"°C": [100, 200, 300, 400], "log10_rate_constant_cm3_per_molecule_and_s": {"ωB97M-V": [-32.5, -28.9, -26.5, -24.8], "PW6B95-D3(BJ)": [-31.4, -28.0, -25.8, -24.2], "PBE0-D3(BJ)": [-32.3, -28.8, -26.4, -24.7], "r²SCAN-D4": [-34.2, -30.2, -27.6, -25.7], "range": [2.8, 2.2, 1.8, 1.5]}, "ωB97M-V_log10_chance_per_collision": [-23.0, -19.4, -17.1, -15.4], "ωB97M-V_limited_at_300_°C_by": "a saddle", "ωB97M-V_tunnelling_factor_at_the_highest_saddle": [1.0, 1.0, 1.0, 1.0]}, "doubts": ["Some of these results are doubtful; see the notes after them."], "notes_on_the_results": {"doubts": ["In the product the new group has bent back and binds the metal again (Mo–Br 3.45 Å, order 0.12), which lowers its enthalpy and entropy. A surface may not allow that, unless it's by a neighbouring group of the site itself."]}, "run_times": ["search over shapes, conformers and spins, with the learned potential OrbMol-v2, 3 runs (5 to 17 atoms): 17 to 56 s each on 4 vCPUs (AMD EPYC).", "ωB97X-D3(BJ) relaxations and vibrations, and single points in four functionals, in PySCF (5 atoms): 280 s on 8 vCPUs (AMD EPYC).", "ωB97X-D3(BJ) relaxations and vibrations, and single points in four functionals, in PySCF (12 atoms): 348 s on 4 vCPUs (AMD EPYC).", "ωB97X-D3(BJ) relaxations and vibrations, and single points in four functionals, in PySCF (17 atoms): 2,483 s on 16 vCPUs (AMD EPYC).", "search for a reaction's path, with the learned potential OrbMol-v2, 2 runs (17 atoms): 358 to 614 s each on 16 vCPUs (AMD EPYC, Intel Xeon).", "ωB97X-D3(BJ) saddle search and vibrations, and single points in four functionals, in PySCF (17 atoms): 1,849 s on 16 vCPUs (Intel Xeon)."]}